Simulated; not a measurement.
{"title": "P dissolved in Ni₂Si, between its sites and at its vacancies", "series": ["Light impurities in Ni₂Si, at Ni vacancies", "Light impurities in Ni₂Si, at Si vacancies", "Light impurities in Ni₂Si, between the sites", "P in silicides, at vacancies", "P in silicides, between the sites"], "method": "Plane-wave PAW DFT in VASP 6.6.1, in a neutral periodic cell of the ideal crystal, of fixed size, with no spin–orbit coupling. The supercells have no spin, though PBEsol tested the guest's main structures for a moment. The learned potentials PET-OMat-S 1.0 and PET-MAD-S 1.6 proposed structures and shaped the optimiser's steps, and give none of the values. r²SCAN relaxed them with quicker settings: a coarse 2×2×2 k-mesh, a smearing of 0.2 eV, a cutoff of 400 eV, and softer PAW datasets, some with fewer semicore shells. Those also gave the guest's force constants, by central differences with the host held still. Its final energies are single points at 500 eV, with the recommended or harder datasets, on a 6×6×5 mesh in the coarse mesh's density (Harris's energy), extrapolated from a smearing of 0.1 eV to none. For those each structure was given any symmetry that it had within 0.1 Å, and stretched to those datasets' lattice, which was relaxed at 800 eV. r²SCAN+rVV10, PBEsol and RPBE gave single points at those structures on the coarse mesh, stretched to each one's own lattice (for r²SCAN+rVV10 only to first order, by the pressure), and take r²SCAN's correction for the mesh and its force constants. Each relaxed its own gases and elements.", "search": "Each potential relaxed the guest from starts all over the crystal and within 2.8 Å of each vacancy, and shook the lowest forms. Forms with a neighbour of another element in the vacancy, and the guest at that neighbour's site, were also sought. r²SCAN screened the unlike low ones by single points, and relaxed the likeliest. A lower form can be missed, and the guest meets no other defect or guest. Twenty random cases were searched again, harder and from another seed but with the same potentials. They gave no lower interstitial, and one trap that was 0.04 eV lower. ", "definitions": "A solution energy is that of putting one guest atom in the crystal, in the lowest form found, and is positive where that costs energy. It's static unless it has the zero-point energies, of the guest and the gas alone. At a vacancy the guest may take the empty site or lie beside it, and the removed atom joins its own pure element (face-centred cubic Ni; diamond-cubic Si), so those energies are lower in a crystal that is poor in that element, and the sites are not for one equilibrium. A binding energy is that gained when an interstitial guest meets a vacancy that is already there. A solubility is the guests per host atom in equilibrium with 1 bar of each named gas, for an ideal gas and guests that don't meet. Above about −2 it only says how far the guest's activity must fall for the solution to be dilute, and any compound that the guest forms with the host would cap it. Values at a temperature count the guest's own harmonic vibrations and its equivalent places, but not the host's vibrations, expansion, melting or changes of phase, which can be worth a decade or two. A relaxation volume is the defect's swelling of the crystal at a fixed shape: the rise in the cell's pressure times its volume, over the bulk modulus for an even scaling of the perfect crystal. A free crystal's can differ much where the crystal is anisotropic or its atoms shift under pressure, and a small one even in sign. The strain energy is roughly what the even swelling would release, and hasn't been taken off.", "known_errors": "We found no sound measurement for this sort of guest and host, so these values are unchecked. In tests, a still finer mesh moved solution and binding energies by up to 0.07 eV (6%) in eight cases, harder datasets at 600 eV by up to 0.04 eV (1%) in six, and a self-consistent density moved five solution energies by up to 0.03 eV (1%). Seventeen metals' vacancies were within 3% of a second program's. The fine mesh's own correction can be 0.6 eV (20 to 60%), so the other methods, which borrow it, aren't wholly independent. The cell's size wasn't tested. Relaxation volumes come from the coarse mesh, and were up to 12% off for five interstitials, and probably about 20% for copper's vacancy, though one doubtful test gave 50%.", "doubts": ["Some of these results are doubtful; see the notes after them."], "host": {"name": "Ni₂Si", "structure": "Co₂Si type", "space_group": "Pnma (62)", "r²SCAN lattice constants, Å": [4.942, 3.697, 7.008], "r²SCAN bulk modulus, under a uniform stretch with no relaxation, GPa": 226, "supercell": "96 sites, about 10 Å or more from their images", "formation energy, eV per atom": {"r²SCAN": -0.54, "r²SCAN+rVV10": -0.55, "PBEsol": -0.63, "RPBE": -0.52}, "r²SCAN mean Bader charges, e": {"Ni": -0.29, "Si": 0.57}}, "forms": {"as an interstitial": {"solution energy, eV": {"from P₂ gas": {"static": {"r²SCAN": 2.34, "r²SCAN+rVV10": 2.19, "PBEsol": 1.97, "RPBE": 2.43}, "with zero-point energies": {"r²SCAN": 2.38, "r²SCAN+rVV10": 2.24, "PBEsol": 2.02, "RPBE": 2.48}}, "from PH₃, leaving H₂": {"static": {"r²SCAN": 3.31, "r²SCAN+rVV10": 3.17, "PBEsol": 3.04, "RPBE": 3.23}, "with zero-point energies": {"r²SCAN": 3.14, "r²SCAN+rVV10": 3.0, "PBEsol": 2.88, "RPBE": 3.08}}}, "agreement": "r²SCAN, r²SCAN+rVV10, PBEsol and RPBE put the static solution energy from P₂ gas from 1.97 to 2.43 eV, a spread of 20% of r²SCAN's value.", "log₁₀ of the solubility in this form": {"under P₂": {"100 °C": {"r²SCAN": -37.4, "r²SCAN+rVV10": -35.5, "PBEsol": -32.5, "RPBE": -38.7}, "400 °C": {"r²SCAN": -23.1, "r²SCAN+rVV10": -22.1, "PBEsol": -20.4, "RPBE": -23.8}, "800 °C": {"r²SCAN": -16.4, "r²SCAN+rVV10": -15.8, "PBEsol": -14.7, "RPBE": -16.9}}, "under PH₃ and H₂": {"100 °C": {"r²SCAN": -43.7, "r²SCAN+rVV10": -41.8, "PBEsol": -40.2, "RPBE": -42.8}, "400 °C": {"r²SCAN": -24.2, "r²SCAN+rVV10": -23.1, "PBEsol": -22.2, "RPBE": -23.7}, "800 °C": {"r²SCAN": -15.0, "r²SCAN+rVV10": -14.3, "PBEsol": -13.8, "RPBE": -14.7}}}, "r²SCAN's lowest form": {"form": "The guest is on a site of Si, 0.54 Å from its centre. Site with no atom of its own within 0.7 Å: Ni (2.9 Å from the guest). An atom of Ni (2.0 Å from the guest) lies off the sites, or shares one. An atom of Si (3.5 Å from the guest) lies off the sites, or shares one.", "guest's nearest atoms' distances, Å": {"Ni": [2.03, 2.11, 2.14, 2.24, 2.24, 2.35, 2.35, 2.5, 2.5]}, "guest's Bader charge, e": -0.27, "guest's Bader volume, Å³": 11.4, "quanta of the guest's vibrations, meV": [37, 49, 58], "relaxation volume, Å³": 16.6, "strain energy of the fixed cell, eV": 0.19, "atoms around the guest (x y z from it, Å)": "Ni -1.60 0.00 1.26; Ni -0.67 0.00 -2.00; Ni 2.00 0.00 0.76; Ni 0.85 1.82 -0.99; Ni 0.85 -1.82 -0.99; Ni 0.15 1.75 1.57; Ni 0.15 -1.75 1.57; Ni -1.68 1.82 -0.35; Ni -1.68 -1.82 -0.35; Si 2.23 0.00 -1.59; Si -2.96 0.00 -1.63; Ni 1.17 0.00 3.25"}}, "at the Ni vacancy": {"site": "Ni has 2 kinds of site, and its lowest vacancy found is on the Wyckoff site 4c alone, and on another site 4c with the guest, so the binding energy includes that move.", "lone vacancy's formation energy, eV": {"r²SCAN": 1.18, "r²SCAN+rVV10": 1.23, "PBEsol": 1.28, "RPBE": 1.16}, "solution energy, with the making of the vacancy, eV": {"from P₂ gas": {"static": {"r²SCAN": 1.08, "r²SCAN+rVV10": 0.89, "PBEsol": 0.7, "RPBE": 1.4}, "with zero-point energies": {"r²SCAN": 1.12, "r²SCAN+rVV10": 0.93, "PBEsol": 0.73, "RPBE": 1.44}}, "from PH₃, leaving H₂": {"static": {"r²SCAN": 2.05, "r²SCAN+rVV10": 1.87, "PBEsol": 1.77, "RPBE": 2.21}, "with zero-point energies": {"r²SCAN": 1.88, "r²SCAN+rVV10": 1.69, "PBEsol": 1.6, "RPBE": 2.04}}}, "binding energy, eV": {"static": {"r²SCAN": 2.44, "r²SCAN+rVV10": 2.54, "PBEsol": 2.55, "RPBE": 2.19}, "with zero-point energies": {"r²SCAN": 2.45, "r²SCAN+rVV10": 2.55, "PBEsol": 2.56, "RPBE": 2.2}}, "agreement": "r²SCAN, r²SCAN+rVV10, PBEsol and RPBE put the static binding energy from 2.19 to 2.55 eV, a spread of 15% of r²SCAN's value.", "log₁₀ of the vacancies per host atom that would trap half of the guests": {"100 °C": {"r²SCAN": -33.6, "r²SCAN+rVV10": -35.0, "PBEsol": -35.2, "RPBE": -30.2}, "400 °C": {"r²SCAN": -18.9, "r²SCAN+rVV10": -19.7, "PBEsol": -19.8, "RPBE": -17.0}, "800 °C": {"r²SCAN": -12.1, "r²SCAN+rVV10": -12.6, "PBEsol": -12.7, "RPBE": -10.9}}, "in r²SCAN": {"form": "The guest is on a site of Si, 0.25 Å from its centre. An atom of Si (3.0 Å from the guest) stands on a site of Ni.", "guest's nearest atoms' distances, Å": {"Ni": [2.15, 2.21, 2.25, 2.25, 2.26, 2.26, 2.38, 2.38]}, "guest's Bader charge, e": -0.28, "guest's Bader volume, Å³": 12.0, "quanta of the guest's vibrations, meV": [33, 44, 48], "relaxation volume, Å³": 3.2, "strain energy of the fixed cell, eV": 0.01, "atoms around the guest (x y z from it, Å)": "Ni -0.34 0.00 -2.12; Ni 2.13 0.00 0.61; Ni 0.27 1.66 1.49; Ni 0.27 -1.66 1.49; Ni -1.37 -1.75 -0.41; Ni -1.37 1.75 -0.41; Ni 1.12 -1.83 -1.03; Ni 1.12 1.83 -1.03; Si -0.94 0.00 2.80; Si 2.44 0.00 -1.68; Ni -2.91 0.00 0.57; Si -2.65 0.00 -1.71; Si -2.23 -1.87 1.78; Si -2.23 1.87 1.78; Ni 1.46 0.00 3.10"}}, "at the Si vacancy": {"lone vacancy's formation energy, eV": {"r²SCAN": 2.07, "r²SCAN+rVV10": 2.19, "PBEsol": 2.38, "RPBE": 1.83}, "solution energy, with the making of the vacancy, eV": {"from P₂ gas": {"static": {"r²SCAN": -0.58, "r²SCAN+rVV10": -0.74, "PBEsol": -0.72, "RPBE": -0.22}, "with zero-point energies": {"r²SCAN": -0.54, "r²SCAN+rVV10": -0.71, "PBEsol": -0.69, "RPBE": -0.19}}, "from PH₃, leaving H₂": {"static": {"r²SCAN": 0.4, "r²SCAN+rVV10": 0.24, "PBEsol": 0.35, "RPBE": 0.58}, "with zero-point energies": {"r²SCAN": 0.22, "r²SCAN+rVV10": 0.05, "PBEsol": 0.17, "RPBE": 0.41}}}, "binding energy, eV": {"static": {"r²SCAN": 4.98, "r²SCAN+rVV10": 5.12, "PBEsol": 5.07, "RPBE": 4.48}, "with zero-point energies": {"r²SCAN": 4.99, "r²SCAN+rVV10": 5.14, "PBEsol": 5.08, "RPBE": 4.5}}, "agreement": "r²SCAN, r²SCAN+rVV10, PBEsol and RPBE put the static binding energy from 4.48 to 5.12 eV, a spread of 13% of r²SCAN's value.", "log₁₀ of the vacancies per host atom that would trap half of the guests": {"100 °C": {"r²SCAN": -68.0, "r²SCAN+rVV10": -70.0, "PBEsol": -69.2, "RPBE": -61.3}, "400 °C": {"r²SCAN": -38.0, "r²SCAN+rVV10": -39.1, "PBEsol": -38.7, "RPBE": -34.3}, "800 °C": {"r²SCAN": -24.1, "r²SCAN+rVV10": -24.8, "PBEsol": -24.5, "RPBE": -21.8}}, "in r²SCAN": {"form": "The guest is on a site of Si, 0.09 Å from its centre.", "guest's nearest atoms' distances, Å": {"Ni": [2.21, 2.24, 2.25, 2.25, 2.28, 2.28, 2.35, 2.52, 2.52]}, "guest's Bader charge, e": -0.3, "guest's Bader volume, Å³": 12.2, "quanta of the guest's vibrations, meV": [32, 42, 43], "relaxation volume, Å³": 0.2, "strain energy of the fixed cell, eV": 0.0, "atoms around the guest (x y z from it, Å)": "Ni 2.18 0.00 0.39; Ni -0.30 0.00 -2.22; Ni 0.51 1.82 1.22; Ni 0.51 -1.82 1.22; Ni -1.33 -1.76 -0.56; Ni -1.33 1.76 -0.56; Ni -0.93 0.00 2.16; Ni 1.14 -1.85 -1.27; Ni 1.14 1.85 -1.27; Ni -2.87 0.00 0.40; Si 2.43 0.00 -1.90; Si -2.60 0.00 -1.88; Ni 1.55 0.00 2.89; Si -2.24 -1.84 1.65; Si -2.24 1.84 1.65"}}}, "notes_on_the_results": {"doubts": ["In the lowest interstitial at least one of the host's atoms has left its own site, which may take a high barrier. The values assume that such an atom stays near, though it may go off altogether and leave the guest with a vacancy. By the quicker settings, the guest in the undisturbed crystal lies about 0.6 eV higher, and would have a higher solution energy, a stronger binding to vacancies and perhaps a lower barrier, by up to that much."]}, "run_times": ["a perfect crystal, relaxed in r²SCAN in VASP, 4 runs (1 to 12 atoms): 64 to 1,853 s each on 32 vCPUs (AMD EPYC, Intel Xeon).", "a perfect crystal, relaxed in PBEsol in VASP, 3 runs (1 to 12 atoms): 35 to 659 s each on 32 vCPUs (AMD EPYC, Intel Xeon).", "a perfect crystal, relaxed in RPBE in VASP, 3 runs (1 to 12 atoms): 33 to 1,436 s each on 32 vCPUs (AMD EPYC, Intel Xeon).", "a perfect crystal, relaxed in r²SCAN+rVV10 in VASP, 3 runs (1 to 12 atoms): 77 to 718 s each on 32 vCPUs (AMD EPYC, Intel Xeon).", "a reference gas, relaxed in r²SCAN in VASP, with its vibrations, 3 runs (2 to 4 atoms): 186 to 377 s each on 16 vCPUs (AMD EPYC).", "a reference gas, relaxed in PBEsol in VASP, with its vibrations, 3 runs (2 to 4 atoms): 65 to 195 s each on 16 vCPUs (AMD EPYC, Intel Xeon).", "a reference gas, relaxed in RPBE in VASP, with its vibrations, 3 runs (2 to 4 atoms): 90 to 153 s each on 16 vCPUs (AMD EPYC).", "a reference gas, relaxed in r²SCAN+rVV10 in VASP, with its vibrations, 3 runs (2 to 4 atoms): 446 to 859 s each on 16 vCPUs (AMD EPYC).", "single points in r²SCAN and r²SCAN+rVV10 in VASP, with Bader charges by critic2, and r²SCAN's levels on the fine mesh, 12 runs (95 to 97 atoms): 2,402 to 6,854 s each on 32 vCPUs (AMD EPYC, Intel Xeon).", "a PBEsol single point in VASP, on the coarse mesh, 12 runs (95 to 97 atoms): 372 to 872 s each on 16 vCPUs (AMD EPYC, Intel Xeon).", "a RPBE single point in VASP, on the coarse mesh, 12 runs (95 to 97 atoms): 408 to 766 s each on 16 vCPUs (AMD EPYC, Intel Xeon).", "a search for forms and paths with the learned potential PET-OMat-S 1.0, which only proposes structures (97 atoms): 1,064 s on 8 vCPUs (AMD EPYC).", "a search for forms and paths with the learned potential PET-MAD-S 1.6, which only proposes structures (97 atoms): 1,257 s on 8 vCPUs (Intel Xeon).", "the choice of the next runs, with any further paths from the learned potential PET-OMat-S 1.0, 11 runs: 2 to 118 s each on 4 vCPUs (AMD EPYC, Intel Xeon).", "a r²SCAN single point in VASP, to screen a proposed structure, 97 runs (95 to 97 atoms): 392 to 1,928 s each on 16 vCPUs (AMD EPYC, Intel Xeon).", "a r²SCAN relaxation in VASP, with the guest's force constants, 9 runs (96 to 97 atoms): 1,216 to 1,922 s each on 32 vCPUs (AMD EPYC, Intel Xeon).", "a r²SCAN search for a saddle in VASP, with the guest's force constants and a descent to its ends, 11 runs (97 atoms): 1,882 to 6,539 s each on 32 vCPUs (AMD EPYC).", "a r²SCAN search for a saddle in VASP, from an elastic band, with the guest's force constants and a descent to its ends (97 atoms): 3,468 s on 32 vCPUs (AMD EPYC).", "PBEsol single points in VASP, with and without spin, 4 runs (96 to 97 atoms): 1,210 to 1,503 s each on 16 vCPUs (AMD EPYC, Intel Xeon).", "a search for single sites' forms with the learned potential PET-MAD-S 1.6, which only proposes structures, 2 runs (95 atoms): 333 to 685 s each on 4 vCPUs (AMD EPYC).", "a search for single sites' forms with the learned potential PET-OMat-S 1.0, which only proposes structures, 2 runs (95 atoms): 196 to 494 s each on 4 vCPUs (AMD EPYC).", "a r²SCAN relaxation in VASP, 4 runs (95 atoms): 581 to 1,068 s each on 32 vCPUs (AMD EPYC, Intel Xeon).", "a search for the guest's forms at a vacancy with the learned potential PET-OMat-S 1.0, which only proposes structures, 4 runs (96 atoms): 87 to 408 s each on 8 vCPUs (AMD EPYC, Intel Xeon).", "a search for the guest's forms at a vacancy with the learned potential PET-MAD-S 1.6, which only proposes structures, 2 runs (96 atoms): 141 to 311 s each on 8 vCPUs (AMD EPYC, Intel Xeon)."]}